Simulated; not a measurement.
{"formula": "La3Ga2Ge3", "space_group": "Cmcm", "property": "Bader charges", "method": {"name": "r²SCAN, with Bader's analysis of the density", "program": "our DFT code", "known_error": "In our tests on over 100 crystals, our DFT code's and VASP's mean charges of an element differed by 0.01 e in the median, and by about 0.3 e at most, in perchlorates, where our DFT code's match a calculation with all the electrons."}, "notes": ["Sites are numbered by element in the order of the structure's list, and are given only where an element's atoms differ by 0.05 e or more.", "A Bader charge is not an oxidation state: in a salt it's usually smaller, and in an alloy it also counts how the atoms share the space.", "Our own script averages the atoms' charges, and gives any maximum of the density on a bond between two like atoms of a non-metal or metalloid to those atoms.", "Electrons between the atoms, as in an electride, count as an atom's unless the density has a maximum there."], "structure": {"cell": {"a": 9.883, "b": 7.981, "c": 9.79}, "sites": [["La", "4c", 0, 0.1558, 0.25], ["La", "8e", 0.2971, 0, 0], ["Ga", "8f", 0, 0.1909, 0.5609], ["Ge", "4c", 0, 0.5531, 0.25], ["Ge", "8g", 0.1921, 0.7873, 0.25]], "relaxed_in": "r²SCAN", "starting_structure": "a guess, made by putting other elements into another crystal's structure, and relaxing or resizing it with learned potentials"}, "values": {"mean_charges_e": {"La": 1.38, "Ga": -0.58, "Ge": -0.99}, "charges_of_unlike_sites_e": {"Ge1": -0.84, "Ge2": -1.06}, "mean_basin_volumes_Å3": {"La": 23.6, "Ga": 22.7, "Ge": 25.6}}, "ground_state": {"method": "r²SCAN", "program": "our DFT code", "energy_above_hull_meV_per_atom": 12, "magnetic_order": "none"}, "run_times": {"this_property": ["Our DFT code, r²SCAN single point with Bader charges (16 atoms, 240 k-points): 23 s on 16 vCPUs (AMD EPYC)."]}}